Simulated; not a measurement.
{"series": "Wet etching by OH⁻, with 4 further water molecules: Si–SiH₃, with H or SiH₃ on the centre", "what_changes": "the number of SiH₃ groups on the centre", "about": "These values are gathered from the members' own records, and the series may have further members that aren't given here. A pair of members is compared in the methods that have both. The methods disagree on it if two put it in opposite orders, each by more than any stated margin, and it's otherwise too close to tell if one is within that margin. Signs are counted likewise. A percentage is null where the mean size is within the margin. Agreement between methods doesn't show that they're right.", "quantities": [{"quantity": "the free-energy barrier at 25 °C, in kJ/mol, as the largest rise from the separate reactants, their complex or an intermediate", "methods_and_checks": ["Each cluster is a free molecule, whose name gives the bond that breaks after a dash, or as atoms 1 and 2 of its SMILES, and one step's rate isn't a film's etch rate. The functionals' values are def2-TZVPD single points by PySCF 2.15.1, in SMD water unless another continuum is named, on B3LYP-D4's structures, which a learned potential proposed, and with B3LYP-D4's vibrations. Any CCSD(T) is Psi4 1.11's DLPNO, with MP2's correction to the basis limit and ωB97M-V's solvation. The separate reactants are the cluster alone, and the etchant with its waters, each at 1 mol/L but for water, which is pure. Every method's barrier is along the path whose top is the lowest found by ωB97M-V, though it may start from a minimum beside that path, and every method's highest free energy is on that same path, which needn't be the lowest by the other methods. These calculations missed their check against measurements. ωB97M-V's barriers are 13 kJ/mol (17%) off on average for molecules in water, and order 49 of 53 clearly different pairs rightly, but its differences are about as far off as the measured ones are large. Against films' etch rates it's 27 kJ/mol (30%) off for Si, Ge and their compounds, and 44 (54%) too low for metals' oxides. It orders only 24 of 35 clear pairs of films rightly, and wrongly makes nitride faster than silica in dilute HF, and Ge slower than Si in H₂O₂.", "Water's own path also runs in such a bath, so a barrier above water's doesn't mean that this etchant slows the step."], "members": [{"member": "SiH₃–SiH₃", "note": "Associative.", "ωB97M-V": 49.9, "PBE0-D3(BJ)": 53.0, "r²SCAN-D4": 55.4, "LC-ωPBE-D3(BJ)": 67.4, "CCSD(T)": 58.8, "ωB97M-V in C-PCM": 41.3}, {"member": "SiH₂(SiH₃)–SiH₃", "note": "Associative.", "ωB97M-V": 54.4, "PBE0-D3(BJ)": 65.5, "r²SCAN-D4": 67.5, "LC-ωPBE-D3(BJ)": 76.5, "CCSD(T)": 67.0, "ωB97M-V in C-PCM": 49.4}, {"member": "SiH(SiH₃)₂–SiH₃", "note": "Associative.", "ωB97M-V": 63.6, "PBE0-D3(BJ)": 67.0, "r²SCAN-D4": 70.4, "LC-ωPBE-D3(BJ)": 82.3, "CCSD(T)": 74.4, "ωB97M-V in C-PCM": 55.5}], "agreement": {"margin": 4.0, "all methods": {"on_each_member's_sign": {"agree": 3, "disagree": 0}, "on_each_pair's_order": {"agree": 2, "disagree": 0, "too_close_to_tell": 1}}, "PBE0-D3(BJ) against ωB97M-V": {"on_each_member's_sign": {"agree": 3, "disagree": 0}, "on_each_pair's_order": {"agree": 2, "disagree": 0, "too_close_to_tell": 1}, "mean_difference": 5.87, "mean_absolute_difference_as_percent_of_the_mean_size": 10.5, "mean_absolute_difference_in_changes_between_members_as_percent_of_their_mean_size": 58.4}, "r²SCAN-D4 against ωB97M-V": {"on_each_member's_sign": {"agree": 3, "disagree": 0}, "on_each_pair's_order": {"agree": 2, "disagree": 0, "too_close_to_tell": 1}, "mean_difference": 8.47, "mean_absolute_difference_as_percent_of_the_mean_size": 15.1, "mean_absolute_difference_in_changes_between_members_as_percent_of_their_mean_size": 55.5}, "LC-ωPBE-D3(BJ) against ωB97M-V": {"on_each_member's_sign": {"agree": 3, "disagree": 0}, "on_each_pair's_order": {"agree": 3, "disagree": 0}, "mean_difference": 19.4, "mean_absolute_difference_as_percent_of_the_mean_size": 34.7, "mean_absolute_difference_in_changes_between_members_as_percent_of_their_mean_size": 33.6}, "CCSD(T) against ωB97M-V": {"on_each_member's_sign": {"agree": 3, "disagree": 0}, "on_each_pair's_order": {"agree": 3, "disagree": 0}, "mean_difference": 10.8, "mean_absolute_difference_as_percent_of_the_mean_size": 19.2, "mean_absolute_difference_in_changes_between_members_as_percent_of_their_mean_size": 27.0}, "ωB97M-V in C-PCM against ωB97M-V": {"on_each_member's_sign": {"agree": 3, "disagree": 0}, "on_each_pair's_order": {"agree": 3, "disagree": 0}, "mean_difference": -7.23, "mean_absolute_difference_as_percent_of_the_mean_size": 12.9, "mean_absolute_difference_in_changes_between_members_as_percent_of_their_mean_size": 26.3}}}, {"quantity": "the path's highest free energy above the separate reactants at 25 °C, in kJ/mol", "methods_and_checks": ["Each cluster is a free molecule, whose name gives the bond that breaks after a dash, or as atoms 1 and 2 of its SMILES, and one step's rate isn't a film's etch rate. The functionals' values are def2-TZVPD single points by PySCF 2.15.1, in SMD water unless another continuum is named, on B3LYP-D4's structures, which a learned potential proposed, and with B3LYP-D4's vibrations. Any CCSD(T) is Psi4 1.11's DLPNO, with MP2's correction to the basis limit and ωB97M-V's solvation. The separate reactants are the cluster alone, and the etchant with its waters, each at 1 mol/L but for water, which is pure. Every method's barrier is along the path whose top is the lowest found by ωB97M-V, though it may start from a minimum beside that path, and every method's highest free energy is on that same path, which needn't be the lowest by the other methods. These calculations missed their check against measurements. ωB97M-V's barriers are 13 kJ/mol (17%) off on average for molecules in water, and order 49 of 53 clearly different pairs rightly, but its differences are about as far off as the measured ones are large. Against films' etch rates it's 27 kJ/mol (30%) off for Si, Ge and their compounds, and 44 (54%) too low for metals' oxides. It orders only 24 of 35 clear pairs of films rightly, and wrongly makes nitride faster than silica in dilute HF, and Ge slower than Si in H₂O₂.", "Water's own path also runs in such a bath, so a barrier above water's doesn't mean that this etchant slows the step."], "members": [{"member": "SiH₃–SiH₃", "ωB97M-V": 49.9, "PBE0-D3(BJ)": 53.0, "r²SCAN-D4": 55.4, "LC-ωPBE-D3(BJ)": 67.4, "CCSD(T)": 58.8, "ωB97M-V in C-PCM": 41.3}, {"member": "SiH₂(SiH₃)–SiH₃", "ωB97M-V": 54.4, "PBE0-D3(BJ)": 65.5, "r²SCAN-D4": 67.5, "LC-ωPBE-D3(BJ)": 76.5, "CCSD(T)": 67.0, "ωB97M-V in C-PCM": 49.4}, {"member": "SiH(SiH₃)₂–SiH₃", "ωB97M-V": 63.6, "PBE0-D3(BJ)": 67.0, "r²SCAN-D4": 70.4, "LC-ωPBE-D3(BJ)": 82.3, "CCSD(T)": 74.4, "ωB97M-V in C-PCM": 55.5}], "agreement": {"margin": 4.0, "all methods": {"on_each_member's_sign": {"agree": 3, "disagree": 0}, "on_each_pair's_order": {"agree": 2, "disagree": 0, "too_close_to_tell": 1}}, "PBE0-D3(BJ) against ωB97M-V": {"on_each_member's_sign": {"agree": 3, "disagree": 0}, "on_each_pair's_order": {"agree": 2, "disagree": 0, "too_close_to_tell": 1}, "mean_difference": 5.87, "mean_absolute_difference_as_percent_of_the_mean_size": 10.5, "mean_absolute_difference_in_changes_between_members_as_percent_of_their_mean_size": 58.4}, "r²SCAN-D4 against ωB97M-V": {"on_each_member's_sign": {"agree": 3, "disagree": 0}, "on_each_pair's_order": {"agree": 2, "disagree": 0, "too_close_to_tell": 1}, "mean_difference": 8.47, "mean_absolute_difference_as_percent_of_the_mean_size": 15.1, "mean_absolute_difference_in_changes_between_members_as_percent_of_their_mean_size": 55.5}, "LC-ωPBE-D3(BJ) against ωB97M-V": {"on_each_member's_sign": {"agree": 3, "disagree": 0}, "on_each_pair's_order": {"agree": 3, "disagree": 0}, "mean_difference": 19.4, "mean_absolute_difference_as_percent_of_the_mean_size": 34.7, "mean_absolute_difference_in_changes_between_members_as_percent_of_their_mean_size": 33.6}, "CCSD(T) against ωB97M-V": {"on_each_member's_sign": {"agree": 3, "disagree": 0}, "on_each_pair's_order": {"agree": 3, "disagree": 0}, "mean_difference": 10.8, "mean_absolute_difference_as_percent_of_the_mean_size": 19.2, "mean_absolute_difference_in_changes_between_members_as_percent_of_their_mean_size": 27.0}, "ωB97M-V in C-PCM against ωB97M-V": {"on_each_member's_sign": {"agree": 3, "disagree": 0}, "on_each_pair's_order": {"agree": 3, "disagree": 0}, "mean_difference": -7.23, "mean_absolute_difference_as_percent_of_the_mean_size": 12.9, "mean_absolute_difference_in_changes_between_members_as_percent_of_their_mean_size": 26.3}}}]}